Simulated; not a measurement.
{"series": "N₂ molecules in amorphous In–Ga–Zn oxide (In:Ga:Zn = 1:1:4)", "what_changes": "the site", "about": "These values are gathered from the members' own records, and the series may have further members that aren't given here. A pair of members is compared in the methods that have both. The methods disagree on it if two put it in opposite orders, each by more than any stated margin, and it's otherwise too close to tell if one is within that margin. Signs are counted likewise. A percentage is null where the mean size is within the margin. Agreement between methods doesn't show that they're right.", "quantities": [{"quantity": "the barrier of the lowest hop found at charge 0 (N₂ moves to another place), in eV", "methods_and_checks": ["Plane-wave PAW DFT in our DFT code, in periodic amorphous cells of about 72 metal atoms that a learned potential quenched and r²SCAN relaxed. r²SCAN found the structures, and the hybrids are single points there. DD-PBE0 has 1/ε∞ of exact exchange, and HISS is a double range-separated hybrid. Each site is an O that was chosen beside its cell's widest void. \"HSE06, relaxed\" is no single point, but has each structure converged again in HSE06. At each charge DFT relaxed starting structures about the site. Where a first round of those gave a form of the wanted sort, with an even number of electrons, a learned potential proposed more. The lowest form of that sort was taken, which needn't be the lowest in the cell. Where hops were searched, it then settled, step by step, into any lower minimum that it reaches with its charge kept, either over less than 0.2 eV or, if that minimum is no hop away, by a way no higher than its lowest hop. The film wasn't annealed about it. Only whole, neutral N₂ was searched. The first starts lay within about 3.5 Å of the chosen O, and were followed wherever they relaxed to. No dispersion correction was added, which would lower a molecule's energy in the film. Its turning and rattling are treated as harmonic vibrations, which is crude in a wide void. A hop moves the defect by over 1.5 Å, or changes which anions are bonded to each other. It keeps its charge all the way, and in r²SCAN has a barrier back of at least 0.15 eV. Ways on which the charge leaves for a band weren't aimed at, and don't count. A hop may only cross the void that it's in, and leaving that can take several times as much, so the lowest doesn't show how mobile it is. It starts beside its cell's widest void, so the barriers to leaving that are probably higher than those between narrower places. A hop's barrier is r²SCAN's highest saddle over the start, with no zero-point energy or correction for images. Where it has several, those within 0.1 eV of that one were tested too, and some lower ones, as where its prefactor is large. Its rate adds the waiting time over any of them that lengthens the wait by a quarter or more in some method. An untested one may still be the slowest. A rate is along that one way, and counts no time in any minimum but the start. A hop's end may fall further. A single hop may be undone, so these aren't the activation energies of diffusion. A hop is a site's lowest of its sort in r²SCAN, even where the defect would sooner ionise. A site has no value where none of that sort was converged, and may have none where its search suggests a lower one, so those that have one needn't be typical. Nor has it one in a method in which the hop is shallow, with a filled level at its start or a counted saddle over the conduction edge or within 0.3 eV of it. Of a site's hops that end with the same sort of bonds among anions, only the lowest counts, and none does where a lower way was left unjoined. At 14 sites of seven such defects in two compositions, r²SCAN's search was repeated with about twice the starts and paths. Two, of F and Cl in an O's place, found lower starts and hadn't ended. Of the others' 14 lowest barriers, eight stayed within 0.05 eV, and six fell, by 3 to 23%, so a lower hop is often missed. Converged again in cells four times as large, in r²SCAN at the lower cutoff, 13 barriers moved by 0.06 eV (root mean square; 4% of their mean), and one of them by about 20%. Another, which moves 26 atoms, didn't converge there. At the same structures, 94 r²SCAN barriers, none of them O₂'s, differed in VASP by 0.05 eV (root mean square; 4% of their mean), and the oxide ion's by 9%. Against the RPA at the same structures, 131 barriers of F, Cl, N₂ and the oxide ion differed by 8% in r²SCAN, 4% in HSE06, 5% in DD-PBE0 and 14% in HISS (root mean squares, over their mean of 1.3 eV). These defects' prefactors weren't tested, and nor was the harmonic approximation. We know of no measured barrier or rate that is surely this defect's, so these values are unchecked."], "members": [{"member": "cell 1, site 92", "r²SCAN": 2.55, "HSE06": 2.49, "DD-PBE0": 2.47, "HISS": 2.43, "HSE06, relaxed": 2.5}, {"member": "cell 2, site 75", "note": "It starts from a lower form than the first search's, into which it settled.", "r²SCAN": 0.91, "HSE06": 0.91, "DD-PBE0": 0.9, "HISS": 0.8, "HSE06, relaxed": 0.91}, {"member": "cell 3, site 151", "r²SCAN": 2.15, "HSE06": 2.17, "DD-PBE0": 2.17, "HISS": 2.17, "HSE06, relaxed": 2.17}, {"member": "cell 4, site 113", "r²SCAN": 1.28, "HSE06": 1.32, "DD-PBE0": 1.32, "HISS": 1.37}, {"member": "cell 5, site 94", "r²SCAN": 1.89, "HSE06": 1.95, "DD-PBE0": 1.97, "HISS": 2.06, "HSE06, relaxed": 1.94}, {"member": "cell 6, site 115", "r²SCAN": 1.42, "HSE06": 1.41, "DD-PBE0": 1.39, "HISS": 1.34, "HSE06, relaxed": 1.4}], "agreement": {"margin": 0.05, "all methods": {"on_each_member's_sign": {"agree": 6, "disagree": 0}, "on_each_pair's_order": {"agree": 14, "disagree": 0, "too_close_to_tell": 1}}, "HSE06 against r²SCAN": {"on_each_member's_sign": {"agree": 6, "disagree": 0}, "on_each_pair's_order": {"agree": 15, "disagree": 0}, "mean_difference": 0.00833, "mean_absolute_difference_as_percent_of_the_mean_size": 1.9, "mean_absolute_difference_in_changes_between_members_as_percent_of_their_mean_size": 6.8}, "DD-PBE0 against r²SCAN": {"on_each_member's_sign": {"agree": 6, "disagree": 0}, "on_each_pair's_order": {"agree": 15, "disagree": 0}, "mean_difference": 0.00333, "mean_absolute_difference_as_percent_of_the_mean_size": 2.5, "mean_absolute_difference_in_changes_between_members_as_percent_of_their_mean_size": 9.2}, "HISS against r²SCAN": {"on_each_member's_sign": {"agree": 6, "disagree": 0}, "on_each_pair's_order": {"agree": 14, "disagree": 0, "too_close_to_tell": 1}, "mean_difference": -0.005, "mean_absolute_difference_as_percent_of_the_mean_size": 5.8, "mean_absolute_difference_in_changes_between_members_as_percent_of_their_mean_size": 19.1}, "HSE06, relaxed against r²SCAN": {"on_each_member's_sign": {"agree": 5, "disagree": 0}, "on_each_pair's_order": {"agree": 10, "disagree": 0}, "mean_difference": 0.0, "mean_absolute_difference_as_percent_of_the_mean_size": 1.6, "mean_absolute_difference_in_changes_between_members_as_percent_of_their_mean_size": 6.0}}}, {"quantity": "the formation energy at charge 0, in eV", "methods_and_checks": ["Plane-wave PAW DFT in our DFT code, in periodic amorphous cells of about 72 metal atoms that a learned potential quenched and r²SCAN relaxed. r²SCAN found the structures, and the hybrids are single points there. DD-PBE0 has 1/ε∞ of exact exchange, and HISS is a double range-separated hybrid. Each site is an O that was chosen beside its cell's widest void. \"HSE06, relaxed\" is no single point, but has each structure converged again in HSE06. At each charge DFT relaxed starting structures about the site. Where a first round of those gave a form of the wanted sort, with an even number of electrons, a learned potential proposed more. The lowest form of that sort was taken, which needn't be the lowest in the cell. Where hops were searched, it then settled, step by step, into any lower minimum that it reaches with its charge kept, either over less than 0.2 eV or, if that minimum is no hop away, by a way no higher than its lowest hop. The film wasn't annealed about it. Only whole, neutral N₂ was searched. The first starts lay within about 3.5 Å of the chosen O, and were followed wherever they relaxed to. No dispersion correction was added, which would lower a molecule's energy in the film. Its turning and rattling are treated as harmonic vibrations, which is crude in a wide void. A formation energy counts from the free molecule at rest. A site that has no such form, as one that traps nothing, has no value. At 30 sites of ten such defects in three compositions, r²SCAN's search was repeated with up to twice the starts and other random shakes. Of their 55 forms, 51 kept their energy within 0.05 eV. The other four differed by 0.3 to 0.5 eV (20 to 35% of r²SCAN's mean gap), two each way, so a search can miss a lower form. In cells four times as large, relaxed again in r²SCAN at the lower cutoff and with no new search, 55 formation energies moved by 0.13 eV, and 39 levels by 0.12 (root mean squares; both about 9% of that gap). Those of charged added O, of two holes and of two trapped electrons moved by up to 0.5. At the same structures, 16 r²SCAN levels differed in VASP by 0.04 eV, and 47 formation energies by 0.08 (root mean squares; 3 and 6% of that gap). No energy or level of this defect in an amorphous film was compared with a measurement, so those and their trends with composition are unchecked."], "members": [{"member": "cell 1, site 92", "r²SCAN": 0.57, "HSE06": 0.99, "DD-PBE0": 0.96, "HISS": 0.87, "HSE06, relaxed": 0.98}, {"member": "cell 2, site 75", "note": "A form of it settled lower while its hops were searched.", "r²SCAN": 1.05, "HSE06": 1.5, "DD-PBE0": 1.48, "HISS": 1.48, "HSE06, relaxed": 1.5}, {"member": "cell 3, site 151", "r²SCAN": 0.82, "HSE06": 1.24, "DD-PBE0": 1.21, "HISS": 1.13, "HSE06, relaxed": 1.24}, {"member": "cell 4, site 113", "r²SCAN": 0.98, "HSE06": 1.4, "DD-PBE0": 1.38, "HISS": 1.31, "HSE06, relaxed": 1.4}, {"member": "cell 5, site 94", "r²SCAN": 0.3, "HSE06": 0.67, "DD-PBE0": 0.65, "HISS": 0.58, "HSE06, relaxed": 0.67}, {"member": "cell 6, site 115", "r²SCAN": 0.78, "HSE06": 1.2, "DD-PBE0": 1.17, "HISS": 1.08, "HSE06, relaxed": 1.2}], "agreement": {"margin": 0.05, "all methods": {"on_each_member's_sign": {"agree": 6, "disagree": 0}, "on_each_pair's_order": {"agree": 14, "disagree": 0, "too_close_to_tell": 1}}, "HSE06 against r²SCAN": {"on_each_member's_sign": {"agree": 6, "disagree": 0}, "on_each_pair's_order": {"agree": 14, "disagree": 0, "too_close_to_tell": 1}, "mean_difference": 0.417, "mean_absolute_difference_as_percent_of_the_mean_size": 55.6, "mean_absolute_difference_in_changes_between_members_as_percent_of_their_mean_size": 8.0}, "DD-PBE0 against r²SCAN": {"on_each_member's_sign": {"agree": 6, "disagree": 0}, "on_each_pair's_order": {"agree": 14, "disagree": 0, "too_close_to_tell": 1}, "mean_difference": 0.392, "mean_absolute_difference_as_percent_of_the_mean_size": 52.2, "mean_absolute_difference_in_changes_between_members_as_percent_of_their_mean_size": 8.6}, "HISS against r²SCAN": {"on_each_member's_sign": {"agree": 6, "disagree": 0}, "on_each_pair's_order": {"agree": 14, "disagree": 0, "too_close_to_tell": 1}, "mean_difference": 0.325, "mean_absolute_difference_as_percent_of_the_mean_size": 43.3, "mean_absolute_difference_in_changes_between_members_as_percent_of_their_mean_size": 16.9}, "HSE06, relaxed against r²SCAN": {"on_each_member's_sign": {"agree": 6, "disagree": 0}, "on_each_pair's_order": {"agree": 14, "disagree": 0, "too_close_to_tell": 1}, "mean_difference": 0.415, "mean_absolute_difference_as_percent_of_the_mean_size": 55.3, "mean_absolute_difference_in_changes_between_members_as_percent_of_their_mean_size": 8.6}}}]}